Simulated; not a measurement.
{"material": "I4/mcm Hf₂Ge(211) on Fm-3m CaO(100)", "family": "metals on semiconductors and insulators", "design": {"substrate": "CaO", "film": "Hf2Ge", "fit": 1}, "method": "One abrupt interface between two stoichiometric slabs in vacuum, at 0 K, with the film strained to the substrate. Indices are on the axes of each space group's standard setting. Each crystal was relaxed beforehand in r²SCAN+rVV10 in VASP. The learned potential PET-MAD ranked its faces and endings, and with D3 chose the arrangement, and but for magnetic metals and some other magnets set the film's thinning and inner displacements and each slab's far face, which DFT holds as they are. r²SCAN+rVV10 in our DFT code (PAW, 480 eV, dipole correction) relaxed up to 6 Å on each side of the interface, and the same atoms of each slab alone, for up to three pairs of endings. The values are those of the pair with the highest work of separation less the cost of its two cuts, which is the potential's less what the bare slabs gain in DFT. Band edges are those of the unstrained bulk crystals in HSE06, plus any spin–orbit shift from r²SCAN in VASP, lined up by the atoms' potentials in each slab's middle, and followed to the interface along any field there.", "check_against_measurements": {"summary": "The barriers were compared with published measurements on 249 pairs, whatever face was measured and with a pair's two barriers related by its measured gap, and were 0.45 eV off for electrons and 0.53 for holes (root mean square), with the largest misses on wide gaps. Their differences between two substrates under one metal beat predicting none, though for electrons only narrowly without the gaps of over 5 eV, but those between two metals on one substrate didn't: they were 0.44 eV off against 0.38, though 70% of those measured at 0.2 eV or more had the right sign. The works were compared with those of 62 pairs, mostly from liquid drops on ceramics or glass and then raised by 28% (the median by which the solid metals' calculated surface energies exceed their liquids' measured surface tensions), and were 0.76 J/m² too high on average, most of all on nitrides, SiC and diamond, and their differences were worse than predicting none (1.04 against 0.54 J/m²). The dipole is unchecked. Where two metals' barriers were calculated to differ by 0.65 eV or more, the measured difference was typically a third of that, so a ranking of metals is the calculation's, and may not hold in real contacts. The 25 electron barriers that were calculated at 0.6 eV or less, with 1.5 eV or more for holes, were 0.5 eV too low on average. About a fifth of the library was added after this comparison: most of its magnets, ordered alloys and semimetals, every crystal of over 24 atoms, and those with Pr, Nd or a noble gas. Eleven electron barriers with those metals, seven of them Cr's, were then 0.77 eV off, or 0.43 without Cr on BN, which was 2.2 eV too low. Three more were stopped unfinished.", "properties": {"electron barrier": {"bar": "missed, with an error in a change of substrate of 0.63 eV, against a bar of 0.40 and 1.31 for predicting no change", "least_change_taken_as_resolved": "0.65 eV"}, "hole barrier": {"bar": "missed, with an error in a change of substrate of 0.80 eV, against a bar of 0.40 and 1.71 for predicting no change", "least_change_taken_as_resolved": "0.8 eV"}}, "failed": {"a barrier's change between two metals on one substrate": "an error of 0.44 eV, against a bar of 0.40 and 0.38 for predicting no change", "work of separation": "an error in a change of 1.04 J/m², against a bar of 0.45 and 0.54 for predicting no change"}}, "known_limit": "Against measurements of liquid metals on crystals with a gap, this method's works of separation did worse than predicting no change. They are those of ideal, clean faces, and can be many times the measured ones, above all on diamond, SiC and nitrides. Our DFT code often warns that a k-mesh, which is shifted off Γ, lacks the crystal's symmetry. For 107 bulk crystals with that warning, the HSE06 gaps were within 0.1 eV of VASP's. Its effect on the slabs is untested.", "warnings": ["Nothing tests how far the two crystals would react in time, or whether this interface could be grown. Other faces, endings or oxygen contents can give very different values."], "caution": "Some of these results are doubtful; see the notes after them.", "substrate": {"formula": "CaO", "space_group": "Fm-3m", "lattice_lengths_A": [4.793, 4.793, 4.793], "face": "(100)", "cells_in_the_ending": 1, "outer_planes_before_relaxing": "CaO, CaO at 2.4 Å", "on_the_relaxed_bare_face": "each element's outermost atom lies at a depth of 0.0 Å for Ca and 0.0 Å for O", "hse06_gap_eV": 5.31, "r2scan_rvv10_gap_without_spin_orbit_coupling_eV": 4.16, "spin_orbit_coupling_included": false, "bare_ionisation_energy_eV": 5.2, "bare_electron_affinity_eV": -0.12}, "film": {"formula": "Hf2Ge", "space_group": "I4/mcm", "lattice_lengths_A": [6.576, 6.576, 5.258], "face": "(211)", "cells_in_the_ending": 1, "outer_planes_before_relaxing": "HfGe, Hf₂ at 0.6 Å, HfGe at 1.2 Å, HfGe at 2.7 Å", "on_the_relaxed_bare_face": "each element's outermost atom lies at a depth of 0.0 Å for Ge and 0.5 Å for Hf", "note": "The lattice lengths are the unstrained crystal's, and the bare levels the strained film's.", "bare_work_function_eV": 4.28}, "fit": "2 cells of Hf₂Ge(211) on 8 of CaO(100), with [11-3] along [010], in 91.9 Å² and 188 atoms; the film is strained by +4.7% and −0.9% in the plane and −0.6% along its normal", "values": {"electron_barrier_eV": 1.07, "hole_barrier_eV": 4.24, "work_of_separation_J_per_m2": 1.02, "shortest_distance_across_A": 2.08, "interface_dipole_eV": 3.33}, "standard_errors": {}, "definitions": {"electron_barrier_eV": "The substrate's conduction edge less the Fermi level.", "hole_barrier_eV": "The Fermi level less the substrate's valence edge.", "work_of_separation_J_per_m2": "The energy to part the interface into two relaxed slabs, with the film still strained.", "shortest_distance_across_A": "The shortest distance between an atom of the substrate and one of the film.", "interface_dipole_eV": "How far joining raises the film's levels against the substrate's, from where a common vacuum level puts them."}, "search": ["the learned potential PET-MAD, with D3's dispersion, relaxed 32 placings, and has a work of separation of 1.13 J/m² for this one", "CaO ends, before relaxing and in one cell of its face, in CaO, CaO at 2.4 Å", "Hf₂Ge ends, before relaxing and in one cell of its face, in HfGe, Hf₂ at 0.6 Å, HfGe at 1.2 Å, HfGe at 2.7 Å"], "other_endings": [], "bonding": "shortest distance across 2.08 Å (Hf–O, the film's atom first); contacts within 1.17 times their covalent radii and 0.7 Å of both atoms' shortest: Hf–O 4.4 per nm² at 2.08–2.23 Å, Ge–Ca 5.4 per nm² at 2.79–3.41 Å, Hf–Ca 4.4 per nm² at 3.36–3.62 Å", "structure": {"cell_A": [[-6.778, 6.778, 0.0], [-3.389, -10.168, 0.0], [0.0, 0.0, 44.8]], "symbols": "Ca O Ca O Ca O Ca O Ca O Ca O Ca O Ca O Ca O Ca O Ca O Ca O Ca O Ca O Ca O Ca O Ca O Ca O Ca O Ca O Ca O Ca O Ca O Ca O Ca O Ca O Ca O Ca O Ca O Ca O Ca O Ca O Ca O Ca O Ca O Ca O Ca O Ca O Ca O Ca O Ca O Ca O Ca O Ca O Ca O Ca O Ca O Ca O Ca O Ca O Ca O Ca O Ca O Ca O Ca O Ca O Ca O Ca O Ca O Ca O Ca O Ca O Ca O Ca O Ge Hf Hf Hf Hf Ge Ge Hf Hf Hf Hf Ge Ge Hf Hf Hf Hf Ge Ge Hf Hf Hf Hf Ge Ge Hf Hf Hf Hf Ge Ge Hf Hf Hf Hf Ge Ge Hf Hf Hf Hf Ge Ge Hf Hf Hf Hf Ge Ge Hf Hf Hf Hf Ge Ge Hf Hf Hf Hf Ge", "substrate_atoms": 128, "positions_from_the_learned_potential_A": [[-5.08, -1.7, 7.01], [-6.78, -3.39, 7.04], [-6.78, -3.39, 9.38], [-5.08, -1.69, 9.39], [-5.08, -1.69, 11.77], [-6.78, -3.39, 11.77], [-6.78, -3.39, 14.17], [-5.08, -1.69, 14.17], [-5.08, -1.69, 16.56], [-6.78, -3.39, 16.56], [-6.78, -3.39, 18.96], [-5.08, -1.69, 18.96], [-5.08, -1.68, 21.3], [-6.79, -3.41, 21.34], [-6.83, -3.45, 23.66], [-5.27, -1.93, 24.36], [-5.08, 1.69, 7.01], [-6.78, -0.0, 7.04], [-6.78, -0.0, 9.38], [-5.08, 1.69, 9.39], [-5.08, 1.69, 11.77], [-6.78, -0.0, 11.77], [-6.78, -0.0, 14.17], [-5.08, 1.69, 14.17], [-5.08, 1.69, 16.56], [-6.78, -0.0, 16.56], [-6.78, -0.0, 18.96], [-5.08, 1.69, 18.96], [-5.1, 1.67, 21.35], [-6.75, -0.03, 21.36], [-6.89, -0.0, 23.85], [-5.1, 1.63, 23.54], [-5.08, 5.08, 7.01], [-6.78, 3.39, 7.04], [-6.78, 3.39, 9.38], [-5.08, 5.08, 9.39], [-5.08, 5.08, 11.77], [-6.78, 3.39, 11.77], [-6.78, 3.39, 14.17], [-5.08, 5.08, 14.17], [-5.08, 5.08, 16.56], [-6.78, 3.39, 16.56], [-6.78, 3.39, 18.96], [-5.08, 5.08, 18.96], [-5.1, 5.06, 21.29], [-6.76, 3.46, 21.42], [-6.73, 3.24, 23.99], [-8.31, -5.16, 24.27], [-8.47, 1.69, 7.01], [-3.39, -6.78, 7.04], [-3.39, -6.78, 9.38], [-1.7, -5.08, 9.39], [-1.69, -5.08, 11.77], [-3.39, -6.78, 11.77], [-3.39, -6.78, 14.17], [-1.69, -5.08, 14.17], [-1.69, -5.08, 16.56], [-3.39, -6.78, 16.56], [-3.39, -6.78, 18.96], [-1.69, -5.08, 18.96], [-8.44, 1.73, 21.33], [-3.43, -6.81, 21.32], [-3.36, -6.7, 23.66], [-1.69, -5.01, 23.55], [-1.69, -1.7, 7.01], [-3.39, -3.39, 7.04], [-3.39, -3.39, 9.38], [-1.7, -1.69, 9.39], [-1.69, -1.69, 11.77], [-3.39, -3.39, 11.77], [-3.39, -3.39, 14.17], [-1.69, -1.69, 14.17], [-1.69, -1.69, 16.56], [-3.39, -3.39, 16.56], [-3.39, -3.39, 18.96], [-1.69, -1.69, 18.96], [-1.67, -1.68, 21.42], [-3.39, -3.3, 21.45], [-3.45, -3.54, 23.85], [-1.47, -1.48, 24.28], [-1.69, 1.69, 7.01], [-3.39, -0.0, 7.04], [-3.39, -0.0, 9.38], [-1.7, 1.69, 9.39], [-1.69, 1.69, 11.77], [-3.39, -0.0, 11.77], [-3.39, -0.0, 14.17], [-1.69, 1.69, 14.17], [-5.08, -8.47, 16.56], [-3.39, -0.0, 16.56], [-3.39, -0.0, 18.96], [-1.69, 1.69, 18.96], [-1.71, 1.68, 21.31], [-3.36, -0.05, 21.5], [-3.51, 0.05, 24.05], [-5.11, -8.35, 24.22], [-5.08, -5.09, 7.01], [-3.39, 3.39, 7.04], [-3.39, 3.39, 9.38], [-5.08, -5.08, 9.39], [-5.08, -5.08, 11.77], [-3.39, 3.39, 11.77], [-6.78, -6.78, 14.17], [-5.08, -5.08, 14.17], [-5.08, -5.08, 16.56], [-3.39, 3.39, 16.56], [-3.39, 3.39, 18.96], [-5.08, -5.08, 18.96], [-5.07, -5.08, 21.29], [-3.4, 3.38, 21.36], [-6.75, -6.8, 23.71], [-5.1, -5.09, 23.51], [-8.47, -1.7, 7.01], [-6.78, 6.78, 7.04], [-6.78, 6.78, 9.38], [-8.47, -1.69, 9.39], [-8.47, -1.69, 11.77], [-10.17, -3.39, 11.77], [-0.0, -0.0, 14.17], [-8.47, -1.69, 14.17], [-8.47, -1.69, 16.56], [-10.17, -3.39, 16.56], [0.0, 0.0, 18.96], [-8.47, -1.69, 18.96], [-8.47, -1.67, 21.29], [-0.02, -0.02, 21.45], [-10.02, -3.18, 23.89], [-8.43, -1.68, 23.5], [-2.13, -5.6, 37.79], [-0.86, -1.14, 37.31], [-9.21, -1.59, 37.06], [-6.44, 2.53, 36.96], [-2.91, -3.12, 36.64], [-1.81, 1.49, 36.65], [-9.95, -3.35, 35.12], [-2.09, -5.66, 34.93], [-7.05, 4.09, 34.62], [-2.49, -0.35, 34.47], [-5.79, 0.88, 34.18], [-2.97, -3.1, 33.86], [-7.78, 2.27, 32.61], [-10.07, -3.4, 32.38], [-3.16, 1.23, 32.08], [-5.4, 3.57, 31.87], [-1.89, -1.96, 31.58], [-5.86, 0.83, 31.34], [-9.0, -2.27, 30.03], [-7.85, 2.26, 29.82], [-6.02, 5.15, 29.44], [-1.53, 0.75, 29.27], [-4.81, 2.0, 29.13], [-1.97, -1.98, 28.84], [-6.73, 3.35, 27.37], [-9.05, -2.38, 27.26], [-7.05, 0.62, 27.22], [-2.68, -3.96, 27.12], [-1.18, -1.16, 26.31], [-4.63, 2.02, 26.32], [-3.82, 2.88, 37.79], [-5.94, -2.83, 37.31], [-4.13, 0.11, 37.06], [-4.75, -5.95, 36.96], [-7.99, -4.82, 36.64], [-6.89, -0.21, 36.65], [-4.87, -1.66, 35.12], [-3.78, 2.81, 34.93], [-5.36, -4.39, 34.62], [-7.58, -2.04, 34.47], [-4.1, -7.6, 34.18], [-8.05, -4.8, 33.86], [-6.09, -6.2, 32.61], [-4.98, -1.71, 32.38], [-8.24, -0.47, 32.08], [-3.71, -4.91, 31.87], [-6.97, -3.66, 31.58], [-4.17, -7.64, 31.34], [-3.87, -0.59, 30.14], [-6.16, -6.21, 29.81], [-4.37, -3.36, 29.5], [-6.54, -1.03, 29.39], [-3.11, -6.47, 29.07], [-7.03, -3.75, 28.64], [-5.2, -5.21, 27.22], [-3.94, -0.38, 27.46], [-5.2, -8.16, 26.36], [-8.02, -5.22, 26.35], [-5.67, -2.4, 26.38], [-2.79, -6.64, 26.39]], "relaxed_positions_A": [[-5.08, -1.7, 7.01], [-6.78, -3.39, 7.04], [-6.78, -3.39, 9.38], [-5.08, -1.69, 9.39], [-5.08, -1.69, 11.77], [-6.78, -3.39, 11.77], [-6.78, -3.39, 14.17], [-5.08, -1.69, 14.17], [-5.08, -1.69, 16.56], [-6.78, -3.39, 16.56], [-6.78, -3.39, 18.96], [-5.08, -1.69, 18.96], [-5.09, -1.68, 21.32], [-6.8, -3.41, 21.32], [-6.84, -3.45, 23.67], [-5.29, -1.9, 24.35], [-5.08, 1.69, 7.01], [-6.78, -0.0, 7.04], [-6.78, -0.0, 9.38], [-5.08, 1.69, 9.39], [-5.08, 1.69, 11.77], [-6.78, 0.0, 11.77], [-6.78, 0.0, 14.17], [-5.08, 1.69, 14.17], [-5.08, 1.69, 16.56], [-6.78, 0.0, 16.56], [-6.78, 0.0, 18.96], [-5.08, 1.69, 18.96], [-5.11, 1.67, 21.35], [-6.76, -0.03, 21.32], [-6.92, -0.01, 23.87], [-5.12, 1.63, 23.52], [-5.08, 5.08, 7.01], [-6.78, 3.39, 7.04], [-6.78, 3.39, 9.38], [-5.08, 5.08, 9.39], [-5.08, 5.08, 11.77], [-6.78, 3.39, 11.77], [-6.78, 3.39, 14.17], [-5.08, 5.08, 14.17], [-5.08, 5.08, 16.56], [-6.78, 3.39, 16.56], [-6.78, 3.39, 18.96], [-5.08, 5.08, 18.96], [-5.11, 5.06, 21.31], [-6.77, 3.46, 21.38], [-6.74, 3.23, 24.01], [-8.32, -5.18, 24.27], [-8.47, 1.69, 7.01], [-3.39, -6.78, 7.04], [-3.39, -6.78, 9.38], [-1.7, -5.08, 9.39], [-1.69, -5.08, 11.77], [-3.39, -6.78, 11.77], [-3.39, -6.78, 14.17], [-1.69, -5.08, 14.17], [-1.69, -5.08, 16.56], [-3.39, -6.78, 16.56], [-3.39, -6.78, 18.96], [-1.69, -5.08, 18.96], [-8.44, 1.73, 21.34], [-3.43, -6.8, 21.3], [-3.37, -6.69, 23.67], [-1.7, -4.99, 23.55], [-1.69, -1.7, 7.01], [-3.39, -3.39, 7.04], [-3.39, -3.39, 9.38], [-1.7, -1.69, 9.39], [-1.69, -1.69, 11.77], [-3.39, -3.39, 11.77], [-3.39, -3.39, 14.17], [-1.69, -1.69, 14.17], [-1.69, -1.69, 16.56], [-3.39, -3.39, 16.56], [-3.39, -3.39, 18.96], [-1.69, -1.69, 18.96], [-1.68, -1.69, 21.44], [-3.4, -3.3, 21.42], [-3.48, -3.53, 23.89], [-1.45, -1.49, 24.28], [-1.69, 1.69, 7.01], [-3.39, -0.0, 7.04], [-3.39, -0.0, 9.38], [-1.7, 1.69, 9.39], [-1.69, 1.69, 11.77], [-3.39, 0.0, 11.77], [-3.39, 0.0, 14.17], [-1.69, 1.69, 14.17], [-5.08, -8.47, 16.56], [-3.39, 0.0, 16.56], [-3.39, 0.0, 18.96], [-1.69, 1.69, 18.96], [-1.71, 1.68, 21.34], [-3.36, -0.04, 21.45], [-3.54, 0.04, 24.08], [-5.11, -8.37, 24.21], [-5.08, -5.09, 7.01], [-3.39, 3.39, 7.04], [-3.39, 3.39, 9.38], [-5.08, -5.08, 9.39], [-5.08, -5.08, 11.77], [-3.39, 3.39, 11.77], [-6.78, -6.78, 14.17], [-5.08, -5.08, 14.17], [-5.08, -5.08, 16.56], [-3.39, 3.39, 16.56], [-3.39, 3.39, 18.96], [-5.08, -5.08, 18.96], [-5.08, -5.08, 21.3], [-3.4, 3.38, 21.35], [-6.75, -6.81, 23.73], [-5.11, -5.09, 23.5], [-8.47, -1.7, 7.01], [-6.78, 6.78, 7.04], [-6.78, 6.78, 9.38], [-8.47, -1.69, 9.39], [-8.47, -1.69, 11.77], [-10.17, -3.39, 11.77], [0.0, 0.0, 14.17], [-8.47, -1.69, 14.17], [-8.47, -1.69, 16.56], [-10.17, -3.39, 16.56], [0.0, 0.0, 18.96], [-8.47, -1.69, 18.96], [-8.47, -1.67, 21.29], [-0.02, -0.01, 21.42], [-10.04, -3.15, 23.88], [-8.44, -1.67, 23.47], [-2.09, -5.61, 37.79], [-0.82, -1.15, 37.31], [-9.17, -1.61, 37.06], [-6.41, 2.51, 36.96], [-2.87, -3.14, 36.64], [-1.77, 1.47, 36.65], [-9.92, -3.37, 35.12], [-2.05, -5.68, 34.93], [-7.02, 4.07, 34.62], [-2.46, -0.37, 34.47], [-5.75, 0.86, 34.18], [-2.93, -3.12, 33.87], [-7.74, 2.25, 32.61], [-10.03, -3.42, 32.38], [-3.12, 1.21, 32.08], [-5.36, 3.55, 31.87], [-1.85, -1.98, 31.58], [-5.83, 0.81, 31.34], [-8.94, -2.3, 30.04], [-7.82, 2.24, 29.83], [-6.0, 5.15, 29.47], [-1.49, 0.74, 29.28], [-4.74, 1.97, 29.12], [-1.92, -2.0, 28.82], [-6.68, 3.32, 27.36], [-9.01, -2.38, 27.26], [-7.06, 0.62, 27.22], [-2.66, -3.97, 27.12], [-1.13, -1.14, 26.31], [-4.6, 1.95, 26.34], [-3.79, 2.86, 37.79], [-5.91, -2.85, 37.31], [-4.09, 0.09, 37.06], [-4.71, -5.96, 36.96], [-7.96, -4.84, 36.64], [-6.86, -0.23, 36.65], [-4.83, -1.68, 35.12], [-3.75, 2.79, 34.93], [-5.32, -4.4, 34.62], [-7.54, -2.06, 34.47], [-4.06, -7.62, 34.18], [-8.01, -4.82, 33.87], [-6.05, -6.22, 32.61], [-4.95, -1.73, 32.38], [-8.2, -0.49, 32.08], [-3.67, -4.93, 31.87], [-6.94, -3.68, 31.58], [-4.13, -7.66, 31.34], [-3.83, -0.6, 30.13], [-6.12, -6.23, 29.79], [-4.35, -3.35, 29.5], [-6.52, -1.04, 29.39], [-3.06, -6.52, 29.07], [-7.0, -3.77, 28.65], [-5.14, -5.23, 27.18], [-3.92, -0.44, 27.45], [-5.21, -8.16, 26.42], [-8.02, -5.22, 26.34], [-5.71, -2.4, 26.39], [-2.76, -6.65, 26.39]], "largest_force_eV_per_A": 0.077}, "notes_on_the_results": {"warnings": ["The slab of CaO carries a field, by which its levels are put 0.20 eV lower at the interface than in its middle. The values are less sure for that."]}, "run_times": ["structure search with the learned potential PET-MAD and D3 (188 atoms): 217 s on 16 vCPUs (AMD EPYC).", "r²SCAN+rVV10 potentials and edges of a bulk crystal in our DFT code (2 atoms): 4 s on 16 vCPUs (AMD EPYC).", "HSE06 band edges of a bulk crystal in our DFT code (2 atoms): 9 s on 16 vCPUs (AMD EPYC).", "r²SCAN+rVV10 relaxation of a slab in our DFT code (188 atoms): 4,005 s on 16 vCPUs (Intel Xeon).", "r²SCAN+rVV10 single point of a slab in our DFT code (188 atoms): 2,284 s on 60 vCPUs (Intel Xeon).", "r²SCAN+rVV10 relaxation of a slab in our DFT code, 2 runs (60 to 128 atoms): 54 to 148 s each on 16 vCPUs (AMD EPYC).", "r²SCAN+rVV10 single point of a slab in our DFT code, 2 runs (60 to 128 atoms): 108 to 140 s each on 16 vCPUs (AMD EPYC, Intel Xeon)."]}